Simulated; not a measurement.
{"series": "Diffusion of P along interfaces of Co (hcp)", "what_changes": "the liner or cap", "about": "These values are gathered from the members' own records, and the series may have further members that aren't given here. A pair of members is compared in the methods that have both. The methods disagree on it if two put it in opposite orders, each by more than any stated margin, and it's otherwise too close to tell if one is within that margin. Signs are counted likewise. A percentage is null where the mean size is within the margin. Agreement between methods doesn't show that they're right.", "quantities": [{"quantity": "activation energy in the easiest direction, in eV", "methods_and_checks": ["Each activation energy counts from the lowest state in its own cell, so an interface that binds the mover can have a higher one than the crystal and still carry more. H, B, C, N and O were made to travel only as interstitials. Guests weren't tried inside the liner or cap. This sort missed its lab check, of activation energies along wires' interfaces. Differences between liners or caps were off by 0.39 eV, or 128% of their measured size. Real liners and caps are often amorphous, and ours are crystals."], "members": [{"member": "coincidence interface of hcp Co(0001) with N-terminated TiN(111)"}, {"member": "coincidence interface of hcp Co(0001) with Ru(0001)"}, {"member": "coincidence interface of hcp Co(0001) with Ta-terminated WC-type TaN(0001)"}, {"member": "coincidence interface of hcp Co(0001) with Ti-terminated TiN(111)"}]}, {"quantity": "segregation energy of the lowest state, in eV (negative where it's bound)", "methods_and_checks": ["Each activation energy counts from the lowest state in its own cell, so an interface that binds the mover can have a higher one than the crystal and still carry more. H, B, C, N and O were made to travel only as interstitials. Guests weren't tried inside the liner or cap. This sort missed its lab check, of activation energies along wires' interfaces. Differences between liners or caps were off by 0.39 eV, or 128% of their measured size. Real liners and caps are often amorphous, and ours are crystals."], "members": [{"member": "coincidence interface of hcp Co(0001) with N-terminated TiN(111)"}, {"member": "coincidence interface of hcp Co(0001) with Ru(0001)"}, {"member": "coincidence interface of hcp Co(0001) with Ta-terminated WC-type TaN(0001)"}, {"member": "coincidence interface of hcp Co(0001) with Ti-terminated TiN(111)"}]}, {"quantity": "activation energy in the easiest direction less the perfect crystal's, in eV", "methods_and_checks": ["Each activation energy counts from the lowest state in its own cell, so an interface that binds the mover can have a higher one than the crystal and still carry more. H, B, C, N and O were made to travel only as interstitials. Guests weren't tried inside the liner or cap. This sort missed its lab check, of activation energies along wires' interfaces. Differences between liners or caps were off by 0.39 eV, or 128% of their measured size. Real liners and caps are often amorphous, and ours are crystals."], "members": [{"member": "coincidence interface of hcp Co(0001) with N-terminated TiN(111)"}, {"member": "coincidence interface of hcp Co(0001) with Ru(0001)"}, {"member": "coincidence interface of hcp Co(0001) with Ta-terminated WC-type TaN(0001)"}, {"member": "coincidence interface of hcp Co(0001) with Ti-terminated TiN(111)"}]}, {"quantity": "activation energy of that mover's dilute flux in the easiest direction less the perfect crystal's, in eV (with the segregation energy counted)", "methods_and_checks": ["Each activation energy counts from the lowest state in its own cell, so an interface that binds the mover can have a higher one than the crystal and still carry more. H, B, C, N and O were made to travel only as interstitials. Guests weren't tried inside the liner or cap. This sort missed its lab check, of activation energies along wires' interfaces. Differences between liners or caps were off by 0.39 eV, or 128% of their measured size. Real liners and caps are often amorphous, and ours are crystals."], "members": [{"member": "coincidence interface of hcp Co(0001) with N-terminated TiN(111)"}, {"member": "coincidence interface of hcp Co(0001) with Ru(0001)"}, {"member": "coincidence interface of hcp Co(0001) with Ta-terminated WC-type TaN(0001)"}, {"member": "coincidence interface of hcp Co(0001) with Ti-terminated TiN(111)"}]}]}